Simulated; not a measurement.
{"formula": "YPtGe", "space_group": "Imm2", "property": "Bader charges", "method": {"name": "r²SCAN, with Bader's analysis of the density", "program": "our DFT code", "known_error": "In our tests on over 100 crystals, our DFT code's and VASP's mean charges of an element differed by 0.01 e in the median, and by about 0.3 e at most, in perchlorates, where our DFT code's match a calculation with all the electrons."}, "notes": ["Sites are numbered by element in the order of the structure's list, and are given only where an element's atoms differ by 0.05 e or more.", "A Bader charge is not an oxidation state: in a salt it's usually smaller, and in an alloy it also counts how the atoms share the space.", "Our own script averages the atoms' charges, and gives any maximum of the density on a bond between two like atoms of a non-metal or metalloid to those atoms.", "Electrons between the atoms, as in an electride, count as an atom's unless the density has a maximum there.", "The values leave out spin–orbit coupling."], "structure": {"cell": {"a": 4.365, "b": 21.184, "c": 7.554}, "sites": [["Y", "2a", 0, 0, 0], ["Y", "2b", 0, 0.5, 0.0849], ["Y", "4d", 0, 0.1663, 0.088], ["Y", "4d", 0, 0.3316, 0.0055], ["Pt", "4d", 0, 0.0725, 0.374], ["Pt", "4d", 0, 0.2371, 0.7142], ["Pt", "4d", 0, 0.3975, 0.3775], ["Ge", "4d", 0, 0.0965, 0.7046], ["Ge", "4d", 0, 0.2703, 0.3848], ["Ge", "4d", 0, 0.4356, 0.7041]], "relaxed_in": "r²SCAN", "starting_structure": "a guess, made by putting other elements into another crystal's structure, and relaxing or resizing it with learned potentials"}, "values": {"mean_charges_e": {"Y": 1.78, "Pt": -1.5, "Ge": -0.28}, "charges_of_unlike_sites_e": {"Y1": 1.73, "Y2": 1.79, "Y3": 1.78, "Y4": 1.8, "Pt1": -1.47, "Pt2": -1.52, "Pt3": -1.5, "Ge1": -0.35, "Ge2": -0.22, "Ge3": -0.27}, "mean_basin_volumes_Å3": {"Y": 14.6, "Pt": 25.2, "Ge": 18.4}}, "ground_state": {"method": "r²SCAN", "program": "our DFT code", "energy_above_hull_meV_per_atom": 0, "magnetic_order": "none"}, "run_times": {"this_property": ["Our DFT code, r²SCAN single point with Bader charges (18 atoms, 288 k-points): 18 s on 16 vCPUs (AMD EPYC)."]}}